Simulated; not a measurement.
{"formula": "Fr2Cd2O3", "space_group": "C2/m", "property": "Bader charges", "method": {"name": "r²SCAN, with Bader's analysis of the density", "program": "our DFT code", "known_error": "In our tests on over 100 crystals, our DFT code's and VASP's mean charges of an element differed by 0.01 e in the median, and by about 0.3 e at most, in perchlorates, where our DFT code's match a calculation with all the electrons."}, "notes": ["Sites are numbered by element in the order of the structure's list, and are given only where an element's atoms differ by 0.05 e or more.", "A Bader charge is not an oxidation state: in a salt it's usually smaller, and in an alloy it also counts how the atoms share the space.", "Our own script averages the atoms' charges, and gives any maximum of the density on a bond between two like atoms of a non-metal or metalloid to those atoms.", "The values leave out spin–orbit coupling.", "The remaining notes are on the crystal's structure and ground state.", "Nearly all the compounds of Fr from which the hull is built are copies of like elements' compounds, so a missing competing phase is likelier than usual.", "The gap of an oxide of Zn, Cd, In or tetravalent Sn in r²SCAN is often half the real one."], "caution": "The crystal's structure or ground state is in some doubt; see the notes after the results.", "values": {"mean_charges_e": {"Fr": 0.81, "Cd": 1.1, "O": -1.28}, "charges_of_unlike_sites_e": {"O1": -1.32, "O2": -1.26}, "mean_basin_volumes_Å3": {"Fr": 36.8, "Cd": 17.3, "O": 16.7}}, "structure": {"cell": {"a": 12.485, "b": 3.85, "c": 8.036, "beta": 125.01}, "sites": [["Fr", "4i", 0.437, 0, 0.6682], ["Cd", "4i", 0.1978, 0, 0.088], ["O", "2a", 0, 0, 0], ["O", "4i", 0.1955, 0, 0.7961]], "relaxed_in": "r²SCAN", "starting_structure": "a guess, made by putting other elements into another crystal's structure, with its cell estimated from like compounds, by learned potentials and a fit to DFT's volumes"}, "ground_state": {"method": "r²SCAN", "program": "our DFT code", "energy_above_hull_meV_per_atom": 2, "magnetic_order": "none"}, "notes_on_the_results": {"notes": ["The remaining notes are on the crystal's structure and ground state.", "The crystal's relaxation moved far from the starting structure."]}, "run_times": {"this_property": ["Our DFT code, r²SCAN single point with Bader charges (7 atoms, 240 k-points): 34 s on 4 vCPUs (Intel Xeon)."]}}